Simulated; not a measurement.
{"reaction": "RuO4 + SiH4 → RuO2(SiH3O)(OH)", "what": "[3+2] addition in the gas: the H–SiH3 bond of SiH4 splits between two oxo ligands, which reduces the Ru.", "about": "One reaction of two uncharged molecules in the gas. The first is a precursor for atomic layer or chemical vapour deposition, a fragment of one or the product of its earlier exchanges, and the other a co-reactant, etchant, by-product or radical that it may meet. Such reactions run where doses overlap, and are only analogues of those on a surface. The reaction was listed by rule, so the same pair may react faster in another way, and its molecules may never have been made. Each is taken as a monomer, though some, such as BH3 and many of Al's, dimerise. Formulas show which atoms are joined, and no multiple bonds.", "method": {"program": "PySCF 2.15.1, in Gaussian basis sets with density fitting. Elements beyond Kr have scalar-relativistic core potentials, and lighter ones no relativity.", "search": "The learned potential OrbMol-v2 searched each molecule's shapes, conformers and spins. It sought the path from random guesses with the bonds half made, and by drawing the free molecules together, and followed each saddle down on both sides. Isomers of one complex are taken to interconvert freely.", "structures": "The lowest few forms of each molecule and the lowest path's saddles were relaxed in ωB97X-D3(BJ), in def2-TZVP with def2-SVP on C and H. So were that path's intermediates, and the reactants' complex and the deepest one where the potential binds them by over 34 kJ/mol, in one whole spin. That functional also gave the harmonic vibrations (by finite differences), the dipoles, the Mayer bond orders and the Hirshfeld charges, whose free atoms are spherical, spin-restricted Hartree–Fock ones.", "energies": "Single points on those structures in def2-TZVPD, with no counterpoise correction. ωB97M-V is the main method, and each molecule has the spin that is lowest in it. Open shells are unrestricted, and so is a singlet saddle, pair's complex or molecule with a partly filled d shell, where ωB97X-D3(BJ) finds that lower. Those states were tested for stability only in that functional, from which the others start. The d⁰ molecules of Cr, Ru and Os were tested too, unless a doubt says otherwise, but are taken as open shells only where all four functionals prefer that by 8 kJ/mol or more, since exact exchange favours it. Other singlet molecules are restricted and untested. r²SCAN has no exact exchange, and usually puts barriers too low. Spin–orbit coupling is left out, but for the levels of free O, OH and halogen atoms, which are from separate first-order PBE0 runs in our DFT code.", "CCSD(T)": "On restricted Hartree–Fock orbitals with a frozen core, in def2-TZVPP, plus MP2's change on going to def2-QZVPP. It isn't extrapolated to a complete basis. Transition metals' outer s and p shells, and the d shells of Ga to Br and In to I, are correlated in these valence bases with no counterpoise correction, which overbinds their saddles and complexes (by up to 26 kJ/mol, or 39%, in a few tests in MP2).", "thermal_terms": "Ideal gases at 1 bar, of rigid rotors with unscaled harmonic vibrations, each in one conformer. The entropy of modes under about 100 cm⁻¹ is damped by Grimme's formula. All the methods share these terms.", "rates": "Transition-state theory from the free reactants over each saddle, with Eckart's tunnelling. That is in series with their meeting, as hard spheres 5 Å across, and with the products' parting, by detailed balance with such a meeting (or for a single product, with its falling apart at kT/h). They're forward rates, in the limit of high pressure, with any complex in a steady state. An error of 10 kJ/mol changes one eightfold at 300 °C. The shared entropies' error can be tenfold too, and isn't in the spread."}, "known_errors": ["Against measurements on small molecules, ωB97M-V missed three of our five marks. Its reaction enthalpies are off by 7 kJ/mol on average (8%) in 27 cases with no transition metal, which passed, and by 20 (24%) in 14 with one, which missed. Its 16 rates of abstraction are off threefold on average, which passed. Its 12 other rates are off twentyfold, and their changes between like cases by 106%, which missed. The worst are its only two of transition metals: Ti(NMe2)4 with NH3 is ten million times too slow, for no known reason, and Fe(CO)4 with H2, which changes spin, 20,000 times too fast. Its 20 activation energies are off by 7 kJ/mol (42%), which missed. In that order CCSD(T), which lacks that Ti case, is off by 6%, 16%, elevenfold, eightfold and 21%. Four more cases have no calculated rate. Nearly all the rates are of silanes and germanes, and none is of Mo, W, Ru, Rh or Ir, nor of an exchange between centres, a silylation, an addition to an oxo or a transfer of O.", "In 47 random cases with a rate, most of them small, a separate search from other random starts gave one over ten times higher in 1 (2%), by 300,000 times, and over ten times lower in 2.", "DFT refines only the potential's lowest saddle for a stage, unless that fails. "], "molecules": {"RuO4": {"spin": "singlet", "charges_e": ["Ru +1.07"], "dipole_D": 0.0, "symmetry_number": 12}, "SiH4": {"spin": "singlet", "reacting_bonds": ["H–Si 1.48 Å, order 0.96"], "dipole_D": 0.0, "symmetry_number": 12}, "RuO2(SiH3O)(OH)": {"spin": "singlet", "reacting_bonds": ["H–O 0.97 Å, order 0.93", "Si–O 1.67 Å, order 1.02"], "charges_e": ["Ru +0.91", "Si +0.38"], "dipole_D": 1.84, "symmetry_number": 1}}, "the_parted_bond_in_the_product": "H–Si 3.79 Å, order 0.00", "reaction_enthalpy_at_298_K_kJ_mol": {"ωB97M-V": -359.7, "PW6B95-D3(BJ)": -318.3, "PBE0-D3(BJ)": -305.1, "r²SCAN-D4": -232.7, "CCSD(T)": -275.3, "range": "127.0 kJ/mol, 43% of their mean size", "signs": "agree"}, "of_which_zero_point_kJ_mol": 15.9, "reaction_entropy_at_298_K_J_mol_K": -108.8, "ωB97M-V_reaction_free_energy_at_1_bar_kJ_mol": {"100 °C": -318.5, "200 °C": -306.8, "300 °C": -295.1, "400 °C": -283.6}, "paths": [{"whole_spin": "singlet", "tries": 192, "path": "The lowest found. A lower one may exist.", "stages": [{"saddle_between": "the reactants' complex and the product, by descents in DFT", "imaginary_mode_cm-1": "628i", "enthalpy_over_the_free_reactants_at_298_K_kJ_mol": {"ωB97M-V": 32.2, "PW6B95-D3(BJ)": 23.7, "PBE0-D3(BJ)": 18.8, "r²SCAN-D4": 21.2, "CCSD(T)": 32.3, "range": "13.5 kJ/mol, 53% of their mean size", "signs": "agree"}, "of_which_zero_point_kJ_mol": 1.4, "entropy_at_298_K_J_mol_K": -123.8, "parting": ["H–Si 1.58 Å, order 0.68"], "forming": ["H–O 1.56 Å, order 0.18", "Si–O 2.39 Å, order 0.23"], "charge_on_the_first_reactants_atoms_e": -0.04, "structure_Å": "Ru 0.00 0.00 0.00; O -0.50 1.48 -0.53; O -0.56 -1.23 -1.02; O 1.64 -0.23 -0.34; O -0.32 -0.35 1.59; Si 2.35 -1.92 -1.87; H 2.23 -3.04 -2.85; H 3.13 -2.41 -0.72; H 0.80 -1.75 -1.59; H 2.98 -0.78 -2.57"}]}], "rates": {"°C": [100, 200, 300, 400], "log10_rate_constant_cm3_per_molecule_and_s": {"ωB97M-V": [-17.3, -16.2, -15.5, -14.9], "PW6B95-D3(BJ)": [-16.1, -15.3, -14.7, -14.3], "PBE0-D3(BJ)": [-15.4, -14.7, -14.3, -13.9], "r²SCAN-D4": [-15.8, -15.0, -14.5, -14.1], "CCSD(T)": [-17.3, -16.2, -15.5, -14.9], "range": [1.9, 1.5, 1.2, 1.0]}, "ωB97M-V_log10_chance_per_collision": [-7.9, -6.9, -6.2, -5.7], "ωB97M-V_limited_at_300_°C_by": "a saddle", "ωB97M-V_tunnelling_factor_at_the_highest_saddle": [1.3, 1.2, 1.1, 1.1]}, "doubts": ["A single product has to lose its energy in collisions, so at a reactor's low pressure the rate can be far lower, or the product may fall apart in another way."], "run_times": ["search over shapes, conformers and spins, with the learned potential OrbMol-v2, 3 runs (5 to 10 atoms): 13 to 64 s each on 4 vCPUs (AMD EPYC, Intel Xeon).", "ωB97X-D3(BJ) relaxations and vibrations, and single points in four functionals, in PySCF, 3 runs (5 to 10 atoms): 175 to 1,691 s each on 8 vCPUs (AMD EPYC).", "ωB97X-D3(BJ) relaxations and vibrations, and single points in four functionals, in PySCF (5 atoms): 24 s on 4 vCPUs (AMD EPYC).", "search for a reaction's path, with the learned potential OrbMol-v2, 2 runs (10 atoms): 107 to 317 s each on 16 vCPUs (AMD EPYC, Intel Xeon).", "ωB97X-D3(BJ) saddle search and vibrations, and single points in four functionals, in PySCF (10 atoms): 896 s on 8 vCPUs (Intel Xeon).", "CCSD(T) in a triple-zeta basis, and MP2 in that and a quadruple-zeta one, in PySCF, 2 runs (10 atoms): 962 to 1,258 s each on 16 vCPUs (Intel Xeon).", "CCSD(T) in a triple-zeta basis, and MP2 in that and a quadruple-zeta one, in PySCF (5 atoms): 329 s on 8 vCPUs (AMD EPYC).", "CCSD(T) in a triple-zeta basis, and MP2 in that and a quadruple-zeta one, in PySCF (5 atoms): 38 s on 4 vCPUs (AMD EPYC)."]}